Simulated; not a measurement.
{"property": "wetting of a surface by a metal: the energies of its first pseudomorphic layers", "metal": "Al", "substrate": "Pt(111)", "series": ["Whole layers on Pt(111), by the metal", "Whole layers of Al, by the substrate"], "slab": "The slab was cut from the bulk crystal, and its lowest 2 atoms are held. Its cell has 8 atoms.", "method": "Plane-wave PAW DFT, with a dipole correction, a 17×17 k-mesh and 0.15 eV of Gaussian smearing, from which the energies are extrapolated to none. r²SCAN+rVV10 (cutoff 570 eV) chose the structures. PBEsol (420 eV), rev-vdW-DF2 (420 eV) and RPBE (420 eV) relaxed those again wherever they give a value, with no wider search. Each of these has its own lattice constant. In the DFT code each final energy had a search for lower electronic states with collinear spins, which doesn't try every magnetic order. There is no spin–orbit, zero-point or thermal term, and no vibrations were calculated. The free atom is in each method's lowest state, which needn't be the real atom's.", "search": "Each layer has one atom in the face's smallest cell. It was relaxed from each deep hollow of the best stack so far. Each method then relaxed the best again from a shifted start with no symmetry, while the other places may be saddles. The buried layer began as the first, with its atom and the substrate's top one swapped. The face's smallest cell allows nothing with a longer period, such as a slightly denser or looser layer, a dislocation, a ripple, or an alloy or antiferromagnetic order within a layer, any of which could lie lower. The clean face is unreconstructed too, which favours wetting where the real one reconstructs.", "definitions": "A layer's energy is the best stack's with it less the best without it, for each atom, over the unstrained bulk metal. If the first is negative, a whole layer is lower than large islands on this bare surface, so the metal wets it in equilibrium. If it's positive, this pseudomorphic layer alone doesn't wet.", "known_errors": "This method missed our own mark against measurements. In r²SCAN+rVV10 the first layer's sign gave the observed growth in 29 of 35 pairs, and wrongly said 'wets' in 1 and 'does not wet' in 5, while guessing that metals alone are wetted gets 29. Most of the latter misses are cobalt's. Real growth needn't be in equilibrium, and no nitride or carbide was among those pairs. On twelve of their own faces, metals' layers, which should be zero, were within 0.04 eV of it (about 1% of their cohesive energies). The smallest cell can hold a layer that isn't stable. Growing a stack layer by layer can miss a lower one. ", "doubts": ["Some of these results are doubtful; see the notes after them."], "layers'_energies_over_the_bulk_metal_eV": {"layer 1": {"r²SCAN+rVV10": -1.19, "PBEsol": -1.12, "rev-vdW-DF2": -1.12, "RPBE": -0.99}, "layer 2": {"r²SCAN+rVV10": -0.2, "PBEsol": -0.17, "rev-vdW-DF2": -0.18, "RPBE": -0.18}, "layer 3": {"r²SCAN+rVV10": 0.05, "PBEsol": 0.06, "rev-vdW-DF2": 0.05, "RPBE": 0.04}}, "agreement_on_the_sign": {"layer 1": "all 4 methods agree", "layer 2": "all 4 methods agree", "layer 3": "too close to tell, as a value is within 0.04 eV of zero"}, "first_layer's_change_of_the_surface_energy_J_per_m2": {"r²SCAN+rVV10": -2.85, "PBEsol": -2.69, "rev-vdW-DF2": -2.65, "RPBE": -2.29}, "first_layer's_binding_against_free_atoms_eV": {"r²SCAN+rVV10": 4.92, "PBEsol": 4.93, "rev-vdW-DF2": 4.47, "RPBE": 4.15}, "first_layer_buried_under_the_substrate's_top_layer_over_lying_on_it_eV": {"r²SCAN+rVV10": -1.12, "PBEsol": -1.07, "rev-vdW-DF2": -1.08, "RPBE": -1.2}, "free_atom's_unpaired_electrons": {"r²SCAN+rVV10": 1.0, "PBEsol": 1.0, "rev-vdW-DF2": 1.0, "RPBE": 1.0}, "bulk_metal_cohesive_energy_eV": {"r²SCAN+rVV10": 3.74, "PBEsol": 3.81, "rev-vdW-DF2": 3.35, "RPBE": 3.16}, "in_r²SCAN+rVV10": {"surface_cell_ang": [[2.776, 0.0], [1.388, 2.404]], "bulk_metal": "fcc, with a = 3.990 Å", "principal_strains_of_the_layers_percent": {"against its own fcc (111)": [-1.6, -1.6]}, "clean_slab": {"work_function_eV": 5.82}, "with 1 layer": {"neighbours_beneath_from_the_first_layer_up": ["3 Pt at 2.60 Å, and straight above Pt at a depth of 6.71 Å"], "top_layer's_other_places_over_this_one_eV": {"3 Pt at 2.59 Å, and straight above Pt at a depth of 4.41 Å": 0.0}, "bader_charges_from_the_first_layer_up_e": [1.01], "Hirshfeld_moments_from_the_first_layer_up_muB": [0.0], "work_function_eV": 4.69, "atoms_ang": ["Pt 1.388 0.801 2.000", "Pt 2.776 1.603 4.266", "Pt 0.003 0.002 6.520", "Pt 1.394 0.805 8.779", "Pt 2.785 1.608 11.042", "Pt 0.011 0.006 13.309", "Pt 1.401 0.809 15.598", "Pt 2.790 1.611 17.973", "Al 4.178 2.412 20.018"]}, "with 2 layers": {"neighbours_beneath_from_the_first_layer_up": ["3 Pt at 2.53 Å, and straight above Pt at a depth of 6.63 Å", "3 Al at 2.81 Å, and straight above Pt at a depth of 6.65 Å"], "top_layer's_other_places_over_this_one_eV": {"3 Al at 2.83 Å, and straight above Pt at a depth of 4.30 Å": 0.09}, "bader_charges_from_the_first_layer_up_e": [1.25, -0.07], "Hirshfeld_moments_from_the_first_layer_up_muB": [0.0, 0.0], "work_function_eV": 4.02, "atoms_ang": ["Pt 1.388 0.801 2.000", "Pt 2.776 1.603 4.266", "Pt -0.001 0.000 6.521", "Pt 1.386 0.801 8.780", "Pt 2.773 1.602 11.044", "Pt -0.003 -0.001 13.315", "Pt 1.384 0.800 15.604", "Pt 2.772 1.601 17.980", "Al 4.160 2.402 19.944", "Al 5.548 3.204 22.257"]}, "with 3 layers": {"neighbours_beneath_from_the_first_layer_up": ["3 Pt at 2.52 Å, and straight above Pt at a depth of 6.61 Å", "3 Al at 2.76 Å, and straight above Pt at a depth of 6.58 Å", "3 Al at 2.81 Å, and straight above Pt at a depth of 6.51 Å"], "top_layer's_other_places_over_this_one_eV": {"3 Al at 2.83 Å, and straight above Al at a depth of 4.60 Å": 0.04}, "Hirshfeld_moments_from_the_first_layer_up_muB": [0.0, 0.0, 0.0], "work_function_eV": 3.84, "atoms_ang": ["Pt 1.388 0.801 2.000", "Pt 2.776 1.603 4.266", "Pt -0.002 -0.002 6.522", "Pt 1.384 0.796 8.780", "Pt 2.770 1.596 11.045", "Pt -0.007 -0.008 13.315", "Pt 1.380 0.792 15.603", "Pt 2.767 1.592 17.979", "Al 4.155 2.393 19.929", "Al 5.543 3.195 22.182", "Al 6.931 3.996 24.493"]}, "with the buried layer": {"top_atoms_ang": ["Pt -0.002 -0.001 13.336", "Pt 1.386 0.800 15.715", "Al 2.774 1.602 17.634", "Pt 4.162 2.403 19.562"]}}, "notes_on_the_results": {"doubts": ["The clean slab is magnetic in r²SCAN+rVV10, which may be an artefact, and the energies there include whatever of that magnetism the metal quenches."]}, "run_times": ["r²SCAN+rVV10 relaxation of a bulk metal in the DFT code, 2 runs (1 atoms): 8 to 10 s each on 8 vCPUs (AMD EPYC).", "r²SCAN+rVV10 relaxation of a clean slab (8 atoms): 158 s on 16 vCPUs (AMD EPYC).", "r²SCAN+rVV10 relaxation of whole layers, with the search for lower states, in the DFT code, 8 runs (9 to 11 atoms): 280 to 430 s each on 8 vCPUs (AMD EPYC).", "r²SCAN+rVV10 relaxation of whole layers from a shifted start, with no symmetry, in the DFT code, 4 runs (9 to 11 atoms): 59 to 88 s each on 8 vCPUs (AMD EPYC).", "PBEsol relaxation of a bulk metal in the DFT code, 2 runs (1 atoms): 5 to 7 s each on 8 vCPUs (AMD EPYC).", "PBEsol relaxation of a clean slab (8 atoms): 5 s on 16 vCPUs (AMD EPYC).", "PBEsol relaxation of whole layers, with the search for lower states, in the DFT code, 4 runs (9 to 11 atoms): 80 to 105 s each on 8 vCPUs (AMD EPYC).", "PBEsol relaxation of whole layers from a shifted start, with no symmetry, in the DFT code, 4 runs (9 to 11 atoms): 33 to 53 s each on 8 vCPUs (AMD EPYC, Intel Xeon).", "rev-vdW-DF2 relaxation of a bulk metal in the DFT code, 2 runs (1 atoms): 6 to 9 s each on 8 vCPUs (AMD EPYC).", "rev-vdW-DF2 relaxation of a clean slab (8 atoms): 6 s on 16 vCPUs (AMD EPYC).", "rev-vdW-DF2 relaxation of whole layers, with the search for lower states, in the DFT code, 4 runs (9 to 11 atoms): 85 to 119 s each on 8 vCPUs (AMD EPYC).", "rev-vdW-DF2 relaxation of whole layers from a shifted start, with no symmetry, in the DFT code, 4 runs (9 to 11 atoms): 33 to 52 s each on 8 vCPUs (AMD EPYC).", "RPBE relaxation of a bulk metal in the DFT code, 2 runs (1 atoms): 6 to 8 s each on 8 vCPUs (AMD EPYC).", "RPBE relaxation of a clean slab (8 atoms): 6 s on 16 vCPUs (AMD EPYC).", "RPBE relaxation of whole layers, with the search for lower states, in the DFT code, 4 runs (9 to 11 atoms): 81 to 144 s each on 8 vCPUs (AMD EPYC).", "RPBE relaxation of whole layers from a shifted start, with no symmetry, in the DFT code, 4 runs (9 to 11 atoms): 35 to 66 s each on 8 vCPUs (AMD EPYC).", "r²SCAN+rVV10 single point of a clean slab, with the search for lower states, in the DFT code (8 atoms): 169 s on 16 vCPUs (AMD EPYC).", "r²SCAN+rVV10 states of a free atom in the DFT code (1 atoms): 332 s on 8 vCPUs (AMD EPYC).", "PBEsol single point of a clean slab, with the search for lower states, in the DFT code (8 atoms): 36 s on 16 vCPUs (AMD EPYC).", "PBEsol states of a free atom in the DFT code (1 atoms): 65 s on 8 vCPUs (AMD EPYC).", "rev-vdW-DF2 single point of a clean slab, with the search for lower states, in the DFT code (8 atoms): 40 s on 16 vCPUs (AMD EPYC).", "rev-vdW-DF2 states of a free atom in the DFT code (1 atoms): 147 s on 8 vCPUs (AMD EPYC).", "RPBE single point of a clean slab, with the search for lower states, in the DFT code (8 atoms): 42 s on 16 vCPUs (AMD EPYC).", "RPBE states of a free atom in the DFT code (1 atoms): 41 s on 8 vCPUs (AMD EPYC)."]}